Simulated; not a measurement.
{"material": "P-3m1 Ge₂Sb₂Te₅(0001) on F-43m GaSb(111)A", "family": "junctions of semiconductors and insulators", "design": {"substrate": "GaSb", "film": "Ge2Sb2Te5", "fit": 1}, "method": "One abrupt interface between two stoichiometric slabs in vacuum, at 0 K, with the film strained to the substrate. Indices are on the axes of each space group's standard setting. Each crystal was relaxed beforehand in r²SCAN+rVV10 in VASP. The learned potential PET-MAD ranked its faces and endings, and with D3 chose the arrangement, and but for magnetic metals and some other magnets set the film's thinning and inner displacements and each slab's far face, which DFT holds as they are. r²SCAN+rVV10 in our DFT code (PAW, 480 eV, dipole correction) relaxed up to 6 Å on each side of the interface, and the same atoms of each slab alone, for up to three pairs of endings. The values are those of the pair with the highest work of separation less the cost of its two cuts, which is the potential's less what the bare slabs gain in DFT. Band edges are those of the unstrained bulk crystals in HSE06, plus any spin–orbit shift from r²SCAN in VASP, lined up by the atoms' potentials in each slab's middle, and followed to the interface along any field there.", "check_against_measurements": {"summary": "The valence offsets were compared with published measurements on 103 pairs, whatever face was measured, and the conduction offsets on 40, many of them derived from measured gaps. They were 0.91 and 0.93 eV off (root mean square). Half of the valence offsets were within 0.38 eV, but 19 missed by over 1 eV, and the worst by 3.9 eV. Sorted afterwards, those with a face that is said to be made neutral by a partly filled plane, or with a warning of a field, did no better than predicting no change, and those with a gap of over 6 eV were about 1.2 eV off. The work and the dipole are unchecked. About a fifth of the library was added after this comparison: most of its magnets, ordered alloys and semimetals, every crystal of over 24 atoms, and those with Pr, Nd or a noble gas.", "properties": {"valence offset": {"bar": "missed, with a mean error in a change of 0.92 eV, against a bar of 0.35 and 1.76 for predicting no change", "least_change_taken_as_resolved": "0.95 eV"}, "conduction offset": {"bar": "missed, with a mean error in a change of 0.70 eV, against a bar of 0.35 and 1.42 for predicting no change", "least_change_taken_as_resolved": "0.95 eV"}}}, "known_limit": "Our DFT code often warns that a k-mesh, which is shifted off Γ, lacks the crystal's symmetry. For 107 bulk crystals with that warning, the HSE06 gaps were within 0.1 eV of VASP's. Its effect on the slabs is untested.", "warnings": ["Spin–orbit coupling may close or invert Ge₂Sb₂Te₅'s gap, which these edges don't allow for, so they may be out by a few tenths of an eV.", "Ge₂Sb₂Te₅ is a small ordered cell, which stands for a crystal whose mixed atoms are usually disordered. Its gap and band edges may differ from a random one's by a few tenths of an eV.", "Nothing tests how far the two crystals would react in time, or whether this interface could be grown. Other faces, endings or oxygen contents can give very different values."], "caution": "Some of these results are doubtful; see the notes after them.", "substrate": {"formula": "GaSb", "space_group": "F-43m", "lattice_lengths_A": [6.11, 6.11, 6.11], "face": "(111)A", "cells_in_the_ending": 4, "outer_planes_before_relaxing": "Ga₃, Sb₄ at 0.9 Å", "on_the_relaxed_bare_face": "each element's outermost atom lies at a depth of 0.0 Å for Ga and 0.0 Å for Sb", "hse06_gap_eV": 0.61, "r2scan_rvv10_gap_without_spin_orbit_coupling_eV": 0.49, "spin_orbit_coupling_included": true, "bare_ionisation_energy_eV": 4.17, "bare_electron_affinity_eV": 3.56}, "film": {"formula": "Ge2Sb2Te5", "space_group": "P-3m1", "lattice_lengths_A": [4.243, 4.243, 17.33], "face": "(0001)", "cells_in_the_ending": 1, "outer_planes_before_relaxing": "Te, Sb at 1.7 Å", "on_the_relaxed_bare_face": "each element's outermost atom lies at a depth of 0.0 Å for Te, 1.7 Å for Sb and 5.3 Å for Ge", "note": "The lattice lengths are the unstrained crystal's, and the bare levels the strained film's.", "hse06_gap_eV": 0.33, "r2scan_rvv10_gap_without_spin_orbit_coupling_eV": 0.37, "spin_orbit_coupling_included": true, "bare_ionisation_energy_eV": 4.76, "bare_electron_affinity_eV": 4.43}, "fit": "4 cells of Ge₂Sb₂Te₅(0001) on 4 of GaSb(111)A, with [2-1-10] along [10-1], in 64.7 Å² and 128 atoms; the film is strained by +1.8% and +1.8% in the plane and −1.8% along its normal", "values": {"valence_offset_eV": -0.38, "conduction_offset_eV": -0.66, "work_of_separation_J_per_m2": 0.47, "shortest_distance_across_A": 2.87, "interface_dipole_eV": 0.21, "alignment": "a broken gap (type III), with the lower conduction edge in Ge₂Sb₂Te₅ and the higher valence edge in GaSb"}, "standard_errors": {"valence_offset_eV": 0.2, "conduction_offset_eV": 0.2, "interface_dipole_eV": 0.2}, "definitions": {"valence_offset_eV": "The film's valence edge less the substrate's.", "conduction_offset_eV": "The film's conduction edge less the substrate's.", "work_of_separation_J_per_m2": "The energy to part the interface into two relaxed slabs, with the film still strained.", "shortest_distance_across_A": "The shortest distance between an atom of the substrate and one of the film.", "interface_dipole_eV": "How far joining raises the film's levels against the substrate's, from where a common vacuum level puts them.", "standard_errors": "Rough allowances for tied endings, a field in a slab, charge in r²SCAN's bands or a semimetal's gap on the k-mesh. They aren't statistical, and leave out the method's own error."}, "search": ["the learned potential PET-MAD, with D3's dispersion, relaxed 32 placings of 2 pairs of endings, and has a work of separation of 0.57 J/m² for this one", "GaSb(111)A is made neutral by a partly filled outer plane, and ends, before relaxing and in 4 cells of its face, in Ga₃, Sb₄ at 0.9 Å", "Ge₂Sb₂Te₅ ends, before relaxing and in one cell of its face, in Te, Sb at 1.7 Å"], "other_endings": ["in the same DFT with GaSb ending in Sb, Ga₄ at 2.6 Å, which ranks 0.38 J/m² behind: valence offset −0.33 eV, conduction offset −0.61 eV, dipole −0.21 eV and work of separation 0.22 J/m², with a bare ionisation energy of 4.63 eV for GaSb and Te–Sb nearest across (its joined cell's furthest atom, of Sb, moved 2.42 Å; less sure, for a rearranged joined cell and a rearranged bare slab)"], "bonding": "shortest distance across 2.87 Å (Te–Ga, the film's atom first); contacts within 1.17 times their covalent radii and 0.7 Å of both atoms' shortest: Te–Ga 4.6 per nm² at 2.87–2.90 Å", "structure": {"cell_A": [[8.64, 0.0, 0.0], [-4.32, 7.483, 0.0], [0.0, 0.0, 71.68]], "symbols": "Ga Sb Sb Sb Sb Ga Ga Ga Ga Sb Sb Sb Sb Ga Ga Ga Ga Sb Sb Sb Sb Ga Ga Ga Ga Sb Sb Sb Sb Ga Ga Ga Ga Sb Sb Sb Sb Ga Ga Ga Ga Sb Sb Sb Sb Ga Ga Ga Ga Sb Sb Sb Sb Ga Ga Ga Te Sb Te Ge Te Ge Te Sb Te Te Sb Te Ge Te Ge Te Sb Te Te Sb Te Ge Te Ge Te Sb Te Te Sb Te Ge Te Ge Te Sb Te Te Sb Te Ge Te Ge Te Sb Te Te Sb Te Ge Te Ge Te Sb Te Te Sb Te Ge Te Ge Te Sb Te Te Sb Te Ge Te Ge Te Sb Te", "substrate_atoms": 56, "positions_from_the_learned_potential_A": [[6.5, 1.23, 7.47], [2.17, 6.34, 8.85], [4.43, 2.43, 8.85], [-2.15, 6.23, 8.58], [-0.08, 2.44, 8.85], [-4.19, 7.41, 9.77], [-2.15, 3.88, 9.77], [-0.11, 7.41, 9.77], [2.17, 3.74, 9.43], [-4.31, 7.48, 12.41], [-2.16, 3.75, 12.41], [-0.01, 7.48, 12.41], [2.16, 3.74, 12.24], [2.16, 1.25, 13.25], [-0.0, 4.99, 13.25], [6.48, 1.25, 13.25], [4.32, 4.99, 13.25], [2.16, 1.25, 15.89], [-0.0, 4.99, 15.89], [6.48, 1.25, 15.89], [4.32, 4.99, 15.89], [4.32, 2.49, 16.77], [2.16, 6.24, 16.77], [0.0, 2.49, 16.77], [-2.16, 6.24, 16.77], [4.32, 2.49, 19.42], [2.16, 6.24, 19.42], [0.0, 2.49, 19.42], [-2.16, 6.24, 19.42], [-2.16, 3.74, 20.3], [-0.0, 0.0, 20.3], [2.16, 3.74, 20.3], [4.32, 0.0, 20.3], [-2.16, 3.74, 22.95], [-0.0, 0.0, 22.95], [2.16, 3.74, 22.95], [4.32, 0.0, 22.95], [-0.0, 4.99, 23.83], [2.16, 1.25, 23.83], [4.32, 4.99, 23.83], [6.48, 1.25, 23.83], [-0.01, 4.99, 26.49], [2.14, 1.24, 26.45], [4.31, 5.0, 26.45], [6.49, 1.24, 26.45], [2.15, 6.24, 27.4], [4.31, 2.49, 27.3], [-2.17, 6.24, 27.4], [-0.01, 2.49, 27.4], [2.41, 6.38, 30.03], [4.31, 2.48, 29.94], [-2.45, 6.38, 30.03], [-0.01, 2.18, 30.03], [-2.03, 3.81, 30.41], [-0.02, 7.32, 30.41], [2.02, 3.81, 30.41], [-0.0, 2.45, 64.21], [-0.0, 4.95, 62.54], [2.16, 3.7, 60.56], [-0.01, 2.45, 58.92], [-0.01, 4.94, 57.22], [2.15, 3.7, 55.53], [-0.01, 2.45, 53.9], [-0.01, 4.94, 51.9], [2.15, 3.7, 50.23], [-0.01, 2.45, 47.19], [-0.01, 4.94, 45.52], [2.15, 3.7, 43.53], [-0.01, 2.45, 41.89], [-0.01, 4.94, 40.2], [2.15, 3.7, 38.5], [-0.01, 2.45, 36.82], [-0.0, 4.94, 34.88], [2.16, 3.7, 33.22], [4.32, 2.45, 64.21], [4.32, 4.95, 62.54], [6.48, 3.7, 60.56], [4.31, 2.45, 58.92], [4.31, 4.94, 57.22], [6.47, 3.7, 55.53], [4.31, 2.45, 53.9], [4.31, 4.94, 51.9], [6.47, 3.7, 50.23], [4.31, 2.45, 47.19], [4.31, 4.94, 45.52], [6.47, 3.7, 43.53], [4.31, 2.45, 41.89], [4.31, 4.94, 40.2], [6.47, 3.7, 38.5], [4.32, 2.45, 36.83], [4.32, 5.03, 34.88], [6.47, 3.7, 33.22], [-2.16, 6.19, 64.21], [2.16, 1.21, 62.54], [-0.0, 7.44, 60.56], [-2.17, 6.19, 58.92], [2.15, 1.2, 57.22], [-0.01, 7.44, 55.53], [-2.17, 6.19, 53.9], [2.15, 1.2, 51.9], [-0.01, 7.44, 50.23], [-2.17, 6.19, 47.19], [2.15, 1.2, 45.52], [-0.01, 7.44, 43.53], [-2.17, 6.19, 41.89], [2.15, 1.2, 40.2], [-0.01, 7.44, 38.5], [-2.17, 6.2, 36.82], [2.09, 1.16, 34.88], [-0.0, 7.44, 33.22], [2.16, 6.19, 64.21], [6.48, 1.21, 62.54], [4.32, 7.44, 60.56], [2.15, 6.19, 58.92], [6.47, 1.2, 57.22], [4.31, 7.44, 55.53], [2.15, 6.19, 53.9], [6.47, 1.2, 51.9], [4.31, 7.44, 50.23], [2.15, 6.19, 47.19], [6.47, 1.2, 45.52], [4.31, 7.44, 43.53], [2.15, 6.19, 41.89], [6.47, 1.2, 40.2], [4.31, 7.44, 38.5], [2.16, 6.2, 36.83], [6.55, 1.16, 34.88], [4.32, 7.44, 33.11]], "relaxed_positions_A": [[6.5, 1.23, 7.47], [2.17, 6.34, 8.85], [4.43, 2.43, 8.85], [-2.15, 6.23, 8.58], [-0.08, 2.44, 8.85], [-4.19, 7.41, 9.77], [-2.15, 3.88, 9.77], [-0.11, 7.41, 9.77], [2.17, 3.74, 9.43], [-4.31, 7.48, 12.41], [-2.16, 3.75, 12.41], [-0.01, 7.48, 12.41], [2.16, 3.74, 12.24], [2.16, 1.25, 13.25], [0.0, 4.99, 13.25], [6.48, 1.25, 13.25], [4.32, 4.99, 13.25], [2.16, 1.25, 15.89], [0.0, 4.99, 15.89], [6.48, 1.25, 15.89], [4.32, 4.99, 15.89], [4.32, 2.49, 16.77], [2.16, 6.24, 16.77], [0.0, 2.49, 16.77], [-2.16, 6.24, 16.77], [4.32, 2.49, 19.42], [2.16, 6.24, 19.42], [0.0, 2.49, 19.42], [-2.16, 6.24, 19.42], [-2.16, 3.74, 20.3], [0.0, 0.0, 20.3], [2.16, 3.74, 20.3], [4.32, 0.0, 20.3], [-2.16, 3.74, 22.95], [0.0, 0.0, 22.95], [2.16, 3.74, 22.95], [4.32, 0.0, 22.95], [0.0, 4.99, 23.83], [2.16, 1.25, 23.83], [4.32, 4.99, 23.83], [6.48, 1.25, 23.83], [-0.01, 4.99, 26.5], [2.15, 1.24, 26.46], [4.31, 4.99, 26.46], [6.5, 1.23, 26.46], [2.16, 6.22, 27.4], [4.32, 2.48, 27.3], [-2.18, 6.24, 27.41], [0.0, 2.49, 27.4], [2.44, 6.35, 30.05], [4.36, 2.46, 29.97], [-2.51, 6.42, 30.06], [0.02, 2.17, 30.05], [-1.99, 3.84, 30.33], [-0.02, 7.27, 30.33], [2.07, 3.78, 30.36], [-0.03, 2.48, 64.22], [-0.03, 4.98, 62.54], [2.12, 3.73, 60.56], [-0.04, 2.49, 58.92], [-0.04, 4.98, 57.23], [2.12, 3.73, 55.53], [-0.04, 2.48, 53.9], [-0.04, 4.98, 51.91], [2.12, 3.73, 50.24], [-0.04, 2.48, 47.19], [-0.04, 4.98, 45.53], [2.12, 3.73, 43.53], [-0.04, 2.49, 41.9], [-0.04, 4.98, 40.2], [2.12, 3.73, 38.51], [-0.01, 2.47, 36.85], [-0.05, 4.98, 34.9], [2.15, 3.72, 33.23], [4.29, 2.48, 64.22], [4.29, 4.98, 62.54], [6.44, 3.73, 60.56], [4.28, 2.49, 58.92], [4.28, 4.98, 57.23], [6.44, 3.73, 55.53], [4.28, 2.48, 53.9], [4.28, 4.98, 51.91], [6.44, 3.73, 50.24], [4.28, 2.48, 47.19], [4.28, 4.98, 45.53], [6.44, 3.73, 43.53], [4.28, 2.49, 41.9], [4.28, 4.98, 40.2], [6.44, 3.73, 38.51], [4.3, 2.47, 36.87], [4.28, 5.04, 34.9], [6.46, 3.72, 33.23], [-2.19, 6.23, 64.22], [2.13, 1.24, 62.54], [-0.04, 7.47, 60.56], [-2.2, 6.23, 58.92], [2.12, 1.24, 57.23], [-0.04, 7.47, 55.53], [-2.2, 6.22, 53.9], [2.12, 1.24, 51.91], [-0.04, 7.47, 50.24], [-2.2, 6.22, 47.19], [2.12, 1.24, 45.53], [-0.04, 7.47, 43.53], [-2.2, 6.23, 41.9], [2.12, 1.24, 40.2], [-0.04, 7.47, 38.51], [-2.17, 6.21, 36.84], [2.07, 1.2, 34.9], [-0.02, 7.46, 33.23], [2.13, 6.23, 64.22], [6.45, 1.24, 62.54], [4.28, 7.47, 60.56], [2.12, 6.23, 58.92], [6.44, 1.24, 57.23], [4.28, 7.47, 55.53], [2.12, 6.22, 53.9], [6.44, 1.24, 51.91], [4.28, 7.47, 50.24], [2.12, 6.22, 47.19], [6.44, 1.24, 45.53], [4.28, 7.47, 43.53], [2.12, 6.23, 41.9], [6.44, 1.24, 40.2], [4.28, 7.47, 38.51], [2.15, 6.21, 36.85], [6.49, 1.21, 34.91], [4.29, 7.47, 33.14]], "largest_force_eV_per_A": 0.037}, "notes_on_the_results": {"warnings": ["Alone, the slab of GaSb carries a field, by which its bare levels were moved 0.12 eV.", "Alone, the slab of GaSb has states deep in its gap, as a face that isn't fully reconstructed does. Its bare levels, the dipole and the work may therefore be far from a real surface's, and so may the line-up where the crystals hardly bond.", "In r²SCAN's narrower gaps the two crystals' bands overlap, so charge that passes between them may make the offsets too small."]}, "run_times": ["structure search with the learned potential PET-MAD and D3 (128 atoms): 176 s on 16 vCPUs (AMD EPYC).", "r²SCAN+rVV10 potentials and edges of a bulk crystal in our DFT code, 2 runs (2 to 9 atoms): 4 to 9 s each on 16 vCPUs (AMD EPYC).", "HSE06 band edges of a bulk crystal in our DFT code, 2 runs (2 to 9 atoms): 8 to 17 s each on 16 vCPUs (AMD EPYC).", "r²SCAN+rVV10 relaxation of a slab in our DFT code, 5 runs (56 to 128 atoms): 41 to 474 s each on 16 vCPUs (AMD EPYC, Intel Xeon).", "r²SCAN+rVV10 single point of a slab in our DFT code, 5 runs (56 to 128 atoms): 53 to 616 s each on 16 vCPUs (AMD EPYC)."]}